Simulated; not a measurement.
{"formula": "RaYBr5", "space_group": "C2/c", "property": "orbital make-up of the electronic states", "method": {"name": "r²SCAN+rVV10, with Löwdin's projections of the states", "program": "our DFT code", "known_error": "In our tests on 61 crystals, our DFT code and VASP agreed within 0.05 eV on a centre and 1 point on a share nine times in ten, but another choice of orbitals often changes a share by 10 to 60% of itself, and typically moves a centre by 0.1 eV, or by 0.3 for an early metal's d and 0.7 for a metal's p."}, "notes": ["Our DFT code projects the states on free atoms' orbitals, made orthogonal by Löwdin's method, and our own script averages over energy, so counts and shares are approximate.", "A shell's centre is the mean energy of the middle 80% of its filled states, over all its element's atoms, and its marks are the means around their 10% and 90% points. Its count includes its share of the bonds, so a formally empty shell has one too.", "Energies are from the valence-band top, and states are counted down to −17 eV. A shell may have gaps between its marks, so its centre is a mean and needn't be a level. Weight in a distant band can pull a mark far out, and the centre too.", "The shares of the highest filled and the lowest empty state are means over any states that are degenerate with them. Those within 0.3 eV can differ, since a flatter band nearby can outweigh that state.", "The rest of the states lies in shells that aren't named, such as most elements' outer s, or in no orbital, as between the atoms. Most metals' empty p shells aren't projected on, so their neighbours' counts and shares take in part of that weight.", "The empty d shell of Ra is projected on for the shares, and not for the counts.", "The d shells of Ra and Y are wide enough to take in part of the neighbours' states, so their weight in the filled states can be too high.", "These states are calculated without spin–orbit coupling, which would split Br 4p.", "The remaining notes are on the crystal's structure and ground state.", "Nearly all the compounds of Ra from which the hull is built are copies of like elements' compounds, so a missing competing phase is likelier than usual.", "The gap of a halide in r²SCAN+rVV10 is typically 25 to 35% too narrow, by our tests."], "structure": {"cell": {"a": 5.956, "b": 20.169, "c": 7.172, "beta": 92.57}, "sites": [["Ra", "4e", 0, 0.1701, 0.25], ["Y", "4e", 0, 0.4231, 0.25], ["Br", "4e", 0, 0.8692, 0.25], ["Br", "8f", 0.008, 0.3131, 0.9966], ["Br", "8f", 0.2457, 0.4713, 0.5919]], "relaxed_in": "r²SCAN+rVV10", "starting_structure": "a guess, made by putting other elements into another crystal's structure, with its cell estimated from like compounds, by learned potentials and a fit to DFT's volumes"}, "values": {"filled_shells": {"Y 4d": {"electrons_per_atom": 1.6, "centre_eV": null, "lower_mark_eV": null, "upper_mark_eV": -1.1}, "Br 4p": {"electrons_per_atom": 5.5, "centre_eV": -1.88, "lower_mark_eV": -3.3, "upper_mark_eV": -0.6}}, "shares_within_0.3_eV_of_the_valence_band_top_percent": {"Br 4p": 98, "Ra 6d": 1, "Y 4d": 1, "the rest": 1}, "shares_within_0.3_eV_of_the_conduction_band_bottom_percent": {"Y 4d": 84, "Br 4p": 5, "Ra 6d": 5, "the rest": 6}, "shares_of_the_highest_filled_state_percent": {"Br 4p": 99, "the rest": 1}, "shares_of_the_lowest_empty_state_percent": {"Y 4d": 83, "Ra 6d": 5, "Br 4p": 2, "the rest": 10}}, "ground_state": {"method": "r²SCAN+rVV10", "program": "our DFT code", "energy_above_hull_meV_per_atom": 8, "magnetic_order": "none"}, "notes_on_the_results": {"notes": ["Part of Y 4d lies far down, among the s bands, which pull its lower mark down to −13.6 eV, and can pull its centre too, which comes out at −3.49 eV, so neither is given as a value."]}, "run_times": {"this_property": ["Our DFT code, r²SCAN+rVV10 single point with density of states, 2 runs (14 atoms, 100 k-points, 800-point k-mesh for the density of states): 67 to 98 s each on 16 vCPUs (Intel Xeon).", "Of these, the runs added for the analysis of the shells (methods run: r²SCAN+rVV10) used 18 vCPU-minutes.", "Of these, the runs added for the analysis of the band edges (methods run: r²SCAN+rVV10) used 26 vCPU-minutes.", "A calculation may also rest on runs that weren't added for it."]}}